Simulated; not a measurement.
{"formula": "La2Rh2Cu", "space_group": "Immm", "property": "Bader charges", "method": {"name": "r²SCAN, with Bader's analysis of the density", "program": "our DFT code", "known_error": "In our tests on over 100 crystals, our DFT code's and VASP's mean charges of an element differed by 0.01 e in the median, and by about 0.3 e at most, in perchlorates, where our DFT code's match a calculation with all the electrons."}, "notes": ["A Bader charge is not an oxidation state: in a salt it's usually smaller, and in an alloy it also counts how the atoms share the space.", "Our own script averages the atoms' charges, and gives any maximum of the density on a bond between two like atoms of a non-metal or metalloid to those atoms.", "Electrons between the atoms, as in an electride, count as an atom's unless the density has a maximum there."], "structure": {"cell": {"a": 4.337, "b": 5.856, "c": 8.356}, "sites": [["La", "4i", 0, 0, 0.2995], ["Rh", "4g", 0, 0.2486, 0], ["Cu", "2b", 0, 0.5, 0.5]], "relaxed_in": "r²SCAN", "starting_structure": "a guess, made by putting other elements into a known structure and scaling its cell"}, "values": {"mean_charges_e": {"La": 1.32, "Rh": -1.15, "Cu": -0.34}, "mean_basin_volumes_Å3": {"La": 21.7, "Rh": 22.6, "Cu": 17.4}}, "ground_state": {"method": "r²SCAN", "program": "our DFT code", "energy_above_hull_meV_per_atom": 52, "magnetic_order": "none"}, "run_times": {"this_property": ["Our DFT code, r²SCAN single point with Bader charges (5 atoms, 864 k-points): 30 s on 4 vCPUs (AMD EPYC)."]}}